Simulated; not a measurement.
{"series": "Thermal ALD from Ni(tmeda)Cl2 and Al(CH3)3", "what_changes": "the film or its face", "about": "These values are gathered from the members' own records, and the series may have further members that aren't given here. A pair of members is compared in the methods that have both. The methods disagree on it if two put it in opposite orders, each by more than any stated margin, and it's otherwise too close to tell if one is within that margin. Signs are counted likewise. A percentage is null where the mean size is within the margin. Agreement between methods doesn't show that they're right.", "quantities": [{"quantity": "the lowest temperature at which the precursor by itself goes on depositing its metal, or a carbide, nitride, oxide or phosphide of it, in K", "methods_and_checks": ["Our own mean-field simulations of thermal ALD on one face of the film, every 25 °C from 50 to 650 °C, with rate constants from plane-wave DFT: rev-vdW-DF2's structures and vibrations, and each functional's single points. Doses are 10 Pa of the precursor for 2 s and 100 Pa of each co-reactant for 10 s. optB88-vdW is close kin to rev-vdW-DF2, and RPBE has no dispersion, which can give a molecule a false barrier to landing. The model has only the film's own surface and buries free carbon only where a quantity says so, so it can miss the decomposition that ends a real window. It assumes that by-products never return, so that an uphill cycle can run, that a dose of Si or B limits itself, and that just one layer of a compound film can react in a cycle, and mixes freely. It also assumes that H and a co-reactant's own species don't crowd the precursor's, though in DFT's layers they do. Many windows rest on that, so a note gives rev-vdW-DF2's value with shared crowding where it differs. Each cycle has its own list of steps, whose choice can change a carbon-bearing precursor's growth hundreds of times, and decide whether there is any. A full layer can jam, since a step's products need their whole size in it, which can give a false lack of growth. Growth can be very sensitive to those sizes: making one residue 7% smaller cut one cycle's a hundredfold, and giving fragments that differ only in H their own sizes, in place of one, moved some onsets by over 200 K, in several functionals alike. Growth counts as the film's where it's near its composition, the precursor doesn't go on depositing with its residues, and no one foreign solid stays favoured, with over one atom a nm² of its foreign elements on the face, through all the doses (in unlimited growth, the precursor's) of the last cycle, or of most of the last ones where they swing. One usually is after some dose, so a real film may be impure. Growth doesn't count as self-limited where a longer dose of the precursor, or of a co-reactant with Al or Zn, was found to raise the deposit steeply, to several layers. All four functionals put every checked deposition from a halide, a carbonyl or RuO4 too far uphill, by about half of its enthalpy's mean size, so a lack of growth, or etching, may be false even where they agree. This model missed our pass mark against published processes (70% of each outcome right, and temperatures within 50 K, better than guessing their median and 75% in order). So did an earlier version, whose cases guided its changes. It ran at its own doses, on flat faces, and is fitted to no case, but wasn't built blind to any. Growth counted, self-limited or not, at any temperature that the paper tried, unless one foreign solid stayed favoured. The figures are rev-vdW-DF2's. Its new cases are too few for a pass. Of 6 processes that grew the metal, it grew it in 3, but all of those are just old cases with one more dose. In 6 that grew an oxide or a nitride, it grew no metal, but nothing else either. For 7 precursors, its temperatures of decomposition were a mean 219 K from the published ones (42% of the absolute temperature; +162 K with its sign), or 120 K (23%; +40 K) if their carbon can become graphite, against 85 K for guessing their median. Many of the published ones are only upper bounds, and one is disputed. On the old cases, which are no test of the changes, it grew the metal in 19 of the 24 that did (RPBE in 4, and rev-vdW-DF2 in 2 if every adsorbate crowds every other), and wrongly in 3 of the 11 that didn't. It was off by 78 K (16%; +58 K) in 18 lowest reported temperatures of growth, against 47 K for guessing, and by 267 K (50%; +255 K) in 8 of decomposition, or 126 K (24%; +37 K) with graphite, against 86 K. Temperatures outside 50 to 650 °C count as those ends, and without graphite 9 of the 15 precursors didn't decompose below 650 °C. Most of the processes that grew the metal burn the ligands of Ru, Rh or Ir, and none confirms the model's growth from a chloride, or of a silicide or an aluminide. The model also missed our pass mark on published processes for Co, Cu, Ni, Pt, W and four nitrides, with no silicide or aluminide among them. They were listed beforehand, but the model was then changed after runs on closely related cycles, and a few weren't calculated. In rev-vdW-DF2 it grew the metal in 13 of 15 that did (7 if every adsorbate crowds every other, and 4 in RPBE), though two of those were only a Cu precursor's own decomposition. The count stayed at 13 until more of nitrogen's steps were added, which made it 14, but that came after these results had been seen, so the gain is no test. It grew the metal in just 2 of 12 more that had been set aside as poorer tests. It grew a conducting nitride in 2 of 10 that did, and only from 450 °C. Of 28 that gave an oxide, another nitride or nothing, it wrongly grew the conductor in 11 (4 with that crowding), and nothing in 14. With O₂ or O₃ as the only co-reactant, all 12 processes of Co, Cu, Ni and W really gave oxides, but it gave the metal in 7. It was off by a mean 122 K (23% of the absolute temperature; +89 K with its sign) in 11 lowest reported temperatures of growth, most of all on the nitrides, against 79 K for guessing their median. In 11 temperatures of decomposition, many only bounds and none on Cu or Ni, it was off by 264 K (51%; +264 K), or 135 K (26%; +84 K) with graphite, against 66 K. Those figures count as 650 °C the 2 that didn't grow below that, and the 7 that didn't decompose (1 with graphite)."], "members": [{"member": "Ni(111)", "note": "No temperature can be given in r²SCAN+rVV10. With shared crowding, 798 K. The precursor's carbon has no sink in the model's main runs, so any that stays shuts the face, and limits the growth by assumption. A lack of deposition by the precursor alone, or a window's upper end, is therefore no sign that it's stable. In the other limit, if its carbon can also become graphite with no barrier, which may be too easy, the precursor alone first goes on depositing at 500 °C in rev-vdW-DF2. Only bare C atoms and chains become graphite, so any other fragments can jam the face, and delay that by over 100 K. Each functional takes free Ni(tmeda)Cl2 at its own lowest spin, with 0 unpaired electrons in rev-vdW-DF2, but 2 in r²SCAN+rVV10 and 2 in RPBE. On the face they all began from rev-vdW-DF2's spin, so one that favours another may bind it too weakly, by up to several tenths of an eV.", "rev-vdW-DF2": 773.0, "optB88-vdW": 823.0, "RPBE": 623.0}, {"member": "NiAl(100)", "note": "With shared crowding, 648 K. Any metal from the precursor by itself grows at this compound face's rates, though it would soon cover the face, so such growth may be false. As the precursor lands, a ligand already lets go of much of its hold on the metal, so its binding includes that, and its first barriers aren't those of the whole molecule. Whether a search finds such a form is partly chance, and can make similar precursors' binding differ by over 2 eV. The precursor's carbon has no sink in the model's main runs, so any that stays shuts the face, and limits the growth by assumption. A lack of deposition by the precursor alone, or a window's upper end, is therefore no sign that it's stable. In the other limit, if its carbon can also become graphite with no barrier, which may be too easy, the precursor alone first goes on depositing at 350 °C in rev-vdW-DF2. Only bare C atoms and chains become graphite, so any other fragments can jam the face, and delay that by over 100 K. Each functional takes free Ni(tmeda)Cl2 at its own lowest spin, with 0 unpaired electrons in rev-vdW-DF2, but 2 in r²SCAN+rVV10 and 2 in RPBE. On the face they all began from rev-vdW-DF2's spin, so one that favours another may bind it too weakly, by up to several tenths of an eV. Near or below the simulated amounts of C*, DFT's layers rebuild the face or react, so their saturation is unsure, and a real face may go on reacting.", "rev-vdW-DF2": 773.0, "r²SCAN+rVV10": 848.0, "optB88-vdW": 773.0, "RPBE": 848.0}, {"member": "NiAl(110)", "note": "No temperature can be given in rev-vdW-DF2, r²SCAN+rVV10, optB88-vdW and RPBE. With shared crowding, 798 K. The precursor's carbon has no sink in the model's main runs, so any that stays shuts the face, and limits the growth by assumption. A lack of deposition by the precursor alone, or a window's upper end, is therefore no sign that it's stable. In the other limit, if its carbon can also become graphite with no barrier, which may be too easy, the precursor alone first goes on depositing at 425 °C in rev-vdW-DF2. Only bare C atoms and chains become graphite, so any other fragments can jam the face, and delay that by over 100 K. Each functional takes free Ni(tmeda)Cl2 at its own lowest spin, with 0 unpaired electrons in rev-vdW-DF2, but 2 in r²SCAN+rVV10 and 2 in RPBE. On the face they all began from rev-vdW-DF2's spin, so one that favours another may bind it too weakly, by up to several tenths of an eV."}, {"member": "Ni₂Al₃(10-11)", "note": "No temperature can be given in rev-vdW-DF2, r²SCAN+rVV10, optB88-vdW and RPBE. As the precursor lands, a ligand already lets go of much of its hold on the metal, so its binding includes that, and its first barriers aren't those of the whole molecule. Whether a search finds such a form is partly chance, and can make similar precursors' binding differ by over 2 eV. The precursor's carbon has no sink in the model's main runs, so any that stays shuts the face, and limits the growth by assumption. A lack of deposition by the precursor alone, or a window's upper end, is therefore no sign that it's stable. In the other limit, if its carbon can also become graphite with no barrier, which may be too easy, the precursor alone still stops up to 650 °C in rev-vdW-DF2. Other residues, or fragments that don't reach bare C, can still shut the face, so that is no sign of stability either. Each functional takes free Ni(tmeda)Cl2 at its own lowest spin, with 0 unpaired electrons in rev-vdW-DF2, but 2 in r²SCAN+rVV10 and 2 in RPBE. On the face they all began from rev-vdW-DF2's spin, so one that favours another may bind it too weakly, by up to several tenths of an eV. Near or below the simulated amounts of C*, DFT's layers rebuild the face or react, so their saturation is unsure, and a real face may go on reacting."}], "agreement": {"margin": 25.0, "all methods but RPBE": {"on_each_member's_sign": {"agree": 2, "disagree": 0}, "on_each_pair's_order": {"agree": 0, "disagree": 0, "too_close_to_tell": 1}}, "all methods": {"on_each_member's_sign": {"agree": 2, "disagree": 0}, "on_each_pair's_order": {"agree": 0, "disagree": 1}}, "optB88-vdW against rev-vdW-DF2": {"on_each_member's_sign": {"agree": 2, "disagree": 0}, "on_each_pair's_order": {"agree": 0, "disagree": 0, "too_close_to_tell": 1}, "mean_difference": 25.0, "mean_absolute_difference_as_percent_of_the_mean_size": 3.2, "mean_absolute_difference_in_changes_between_members_as_percent_of_their_mean_size": null}, "RPBE against rev-vdW-DF2": {"on_each_member's_sign": {"agree": 2, "disagree": 0}, "on_each_pair's_order": {"agree": 0, "disagree": 0, "too_close_to_tell": 1}, "mean_difference": -37.5, "mean_absolute_difference_as_percent_of_the_mean_size": 14.6, "mean_absolute_difference_in_changes_between_members_as_percent_of_their_mean_size": null}}}, {"quantity": "the lowest temperature at which one dose of the precursor by itself leaves a C atom a nm² in broken ligands, in K", "methods_and_checks": ["Our own mean-field simulations of thermal ALD on one face of the film, every 25 °C from 50 to 650 °C, with rate constants from plane-wave DFT: rev-vdW-DF2's structures and vibrations, and each functional's single points. Doses are 10 Pa of the precursor for 2 s and 100 Pa of each co-reactant for 10 s. optB88-vdW is close kin to rev-vdW-DF2, and RPBE has no dispersion, which can give a molecule a false barrier to landing. The model has only the film's own surface and buries free carbon only where a quantity says so, so it can miss the decomposition that ends a real window. It assumes that by-products never return, so that an uphill cycle can run, that a dose of Si or B limits itself, and that just one layer of a compound film can react in a cycle, and mixes freely. It also assumes that H and a co-reactant's own species don't crowd the precursor's, though in DFT's layers they do. Many windows rest on that, so a note gives rev-vdW-DF2's value with shared crowding where it differs. Each cycle has its own list of steps, whose choice can change a carbon-bearing precursor's growth hundreds of times, and decide whether there is any. A full layer can jam, since a step's products need their whole size in it, which can give a false lack of growth. Growth can be very sensitive to those sizes: making one residue 7% smaller cut one cycle's a hundredfold, and giving fragments that differ only in H their own sizes, in place of one, moved some onsets by over 200 K, in several functionals alike. Growth counts as the film's where it's near its composition, the precursor doesn't go on depositing with its residues, and no one foreign solid stays favoured, with over one atom a nm² of its foreign elements on the face, through all the doses (in unlimited growth, the precursor's) of the last cycle, or of most of the last ones where they swing. One usually is after some dose, so a real film may be impure. Growth doesn't count as self-limited where a longer dose of the precursor, or of a co-reactant with Al or Zn, was found to raise the deposit steeply, to several layers. All four functionals put every checked deposition from a halide, a carbonyl or RuO4 too far uphill, by about half of its enthalpy's mean size, so a lack of growth, or etching, may be false even where they agree. This model missed our pass mark against published processes (70% of each outcome right, and temperatures within 50 K, better than guessing their median and 75% in order). So did an earlier version, whose cases guided its changes. It ran at its own doses, on flat faces, and is fitted to no case, but wasn't built blind to any. Growth counted, self-limited or not, at any temperature that the paper tried, unless one foreign solid stayed favoured. The figures are rev-vdW-DF2's. Its new cases are too few for a pass. Of 6 processes that grew the metal, it grew it in 3, but all of those are just old cases with one more dose. In 6 that grew an oxide or a nitride, it grew no metal, but nothing else either. For 7 precursors, its temperatures of decomposition were a mean 219 K from the published ones (42% of the absolute temperature; +162 K with its sign), or 120 K (23%; +40 K) if their carbon can become graphite, against 85 K for guessing their median. Many of the published ones are only upper bounds, and one is disputed. On the old cases, which are no test of the changes, it grew the metal in 19 of the 24 that did (RPBE in 4, and rev-vdW-DF2 in 2 if every adsorbate crowds every other), and wrongly in 3 of the 11 that didn't. It was off by 78 K (16%; +58 K) in 18 lowest reported temperatures of growth, against 47 K for guessing, and by 267 K (50%; +255 K) in 8 of decomposition, or 126 K (24%; +37 K) with graphite, against 86 K. Temperatures outside 50 to 650 °C count as those ends, and without graphite 9 of the 15 precursors didn't decompose below 650 °C. Most of the processes that grew the metal burn the ligands of Ru, Rh or Ir, and none confirms the model's growth from a chloride, or of a silicide or an aluminide. The model also missed our pass mark on published processes for Co, Cu, Ni, Pt, W and four nitrides, with no silicide or aluminide among them. They were listed beforehand, but the model was then changed after runs on closely related cycles, and a few weren't calculated. In rev-vdW-DF2 it grew the metal in 13 of 15 that did (7 if every adsorbate crowds every other, and 4 in RPBE), though two of those were only a Cu precursor's own decomposition. The count stayed at 13 until more of nitrogen's steps were added, which made it 14, but that came after these results had been seen, so the gain is no test. It grew the metal in just 2 of 12 more that had been set aside as poorer tests. It grew a conducting nitride in 2 of 10 that did, and only from 450 °C. Of 28 that gave an oxide, another nitride or nothing, it wrongly grew the conductor in 11 (4 with that crowding), and nothing in 14. With O₂ or O₃ as the only co-reactant, all 12 processes of Co, Cu, Ni and W really gave oxides, but it gave the metal in 7. It was off by a mean 122 K (23% of the absolute temperature; +89 K with its sign) in 11 lowest reported temperatures of growth, most of all on the nitrides, against 79 K for guessing their median. In 11 temperatures of decomposition, many only bounds and none on Cu or Ni, it was off by 264 K (51%; +264 K), or 135 K (26%; +84 K) with graphite, against 66 K. Those figures count as 650 °C the 2 that didn't grow below that, and the 7 that didn't decompose (1 with graphite)."], "members": [{"member": "Ni(111)", "note": "With shared crowding, 723 K. The precursor's carbon has no sink in the model's main runs, so any that stays shuts the face, and limits the growth by assumption. A lack of deposition by the precursor alone, or a window's upper end, is therefore no sign that it's stable. In the other limit, if its carbon can also become graphite with no barrier, which may be too easy, the precursor alone first goes on depositing at 500 °C in rev-vdW-DF2. Only bare C atoms and chains become graphite, so any other fragments can jam the face, and delay that by over 100 K. Each functional takes free Ni(tmeda)Cl2 at its own lowest spin, with 0 unpaired electrons in rev-vdW-DF2, but 2 in r²SCAN+rVV10 and 2 in RPBE. On the face they all began from rev-vdW-DF2's spin, so one that favours another may bind it too weakly, by up to several tenths of an eV.", "rev-vdW-DF2": 698.0, "r²SCAN+rVV10": 773.0, "optB88-vdW": 748.0, "RPBE": 423.0}, {"member": "NiAl(100)", "note": "None up to 923 K in RPBE. Perhaps lower in rev-vdW-DF2 and r²SCAN+rVV10. Any metal from the precursor by itself grows at this compound face's rates, though it would soon cover the face, so such growth may be false. As the precursor lands, a ligand already lets go of much of its hold on the metal, so its binding includes that, and its first barriers aren't those of the whole molecule. Whether a search finds such a form is partly chance, and can make similar precursors' binding differ by over 2 eV. The precursor's carbon has no sink in the model's main runs, so any that stays shuts the face, and limits the growth by assumption. A lack of deposition by the precursor alone, or a window's upper end, is therefore no sign that it's stable. In the other limit, if its carbon can also become graphite with no barrier, which may be too easy, the precursor alone first goes on depositing at 350 °C in rev-vdW-DF2. Only bare C atoms and chains become graphite, so any other fragments can jam the face, and delay that by over 100 K. Each functional takes free Ni(tmeda)Cl2 at its own lowest spin, with 0 unpaired electrons in rev-vdW-DF2, but 2 in r²SCAN+rVV10 and 2 in RPBE. On the face they all began from rev-vdW-DF2's spin, so one that favours another may bind it too weakly, by up to several tenths of an eV. Near or below the simulated amounts of C*, DFT's layers rebuild the face or react, so their saturation is unsure, and a real face may go on reacting.", "rev-vdW-DF2": 323.0, "r²SCAN+rVV10": 323.0, "optB88-vdW": 348.0}, {"member": "NiAl(110)", "note": "With shared crowding, 598 K. The precursor's carbon has no sink in the model's main runs, so any that stays shuts the face, and limits the growth by assumption. A lack of deposition by the precursor alone, or a window's upper end, is therefore no sign that it's stable. In the other limit, if its carbon can also become graphite with no barrier, which may be too easy, the precursor alone first goes on depositing at 425 °C in rev-vdW-DF2. Only bare C atoms and chains become graphite, so any other fragments can jam the face, and delay that by over 100 K. Each functional takes free Ni(tmeda)Cl2 at its own lowest spin, with 0 unpaired electrons in rev-vdW-DF2, but 2 in r²SCAN+rVV10 and 2 in RPBE. On the face they all began from rev-vdW-DF2's spin, so one that favours another may bind it too weakly, by up to several tenths of an eV.", "rev-vdW-DF2": 448.0, "r²SCAN+rVV10": 348.0, "optB88-vdW": 648.0, "RPBE": 898.0}, {"member": "Ni₂Al₃(10-11)", "note": "None up to 923 K in rev-vdW-DF2, r²SCAN+rVV10, optB88-vdW and RPBE. As the precursor lands, a ligand already lets go of much of its hold on the metal, so its binding includes that, and its first barriers aren't those of the whole molecule. Whether a search finds such a form is partly chance, and can make similar precursors' binding differ by over 2 eV. The precursor's carbon has no sink in the model's main runs, so any that stays shuts the face, and limits the growth by assumption. A lack of deposition by the precursor alone, or a window's upper end, is therefore no sign that it's stable. In the other limit, if its carbon can also become graphite with no barrier, which may be too easy, the precursor alone still stops up to 650 °C in rev-vdW-DF2. Other residues, or fragments that don't reach bare C, can still shut the face, so that is no sign of stability either. Each functional takes free Ni(tmeda)Cl2 at its own lowest spin, with 0 unpaired electrons in rev-vdW-DF2, but 2 in r²SCAN+rVV10 and 2 in RPBE. On the face they all began from rev-vdW-DF2's spin, so one that favours another may bind it too weakly, by up to several tenths of an eV. Near or below the simulated amounts of C*, DFT's layers rebuild the face or react, so their saturation is unsure, and a real face may go on reacting."}], "agreement": {"margin": 25.0, "all methods but RPBE": {"on_each_member's_sign": {"agree": 3, "disagree": 0}, "on_each_pair's_order": {"agree": 2, "disagree": 0, "too_close_to_tell": 1}}, "all methods": {"on_each_member's_sign": {"agree": 3, "disagree": 0}, "on_each_pair's_order": {"agree": 1, "disagree": 1, "too_close_to_tell": 1}}, "r²SCAN+rVV10 against rev-vdW-DF2": {"on_each_member's_sign": {"agree": 3, "disagree": 0}, "on_each_pair's_order": {"agree": 2, "disagree": 0, "too_close_to_tell": 1}, "mean_difference": -8.33, "mean_absolute_difference_as_percent_of_the_mean_size": 11.9, "mean_absolute_difference_in_changes_between_members_as_percent_of_their_mean_size": 46.7}, "optB88-vdW against rev-vdW-DF2": {"on_each_member's_sign": {"agree": 3, "disagree": 0}, "on_each_pair's_order": {"agree": 3, "disagree": 0}, "mean_difference": 91.7, "mean_absolute_difference_as_percent_of_the_mean_size": 18.7, "mean_absolute_difference_in_changes_between_members_as_percent_of_their_mean_size": 46.7}, "RPBE against rev-vdW-DF2": {"on_each_member's_sign": {"agree": 2, "disagree": 0}, "on_each_pair's_order": {"agree": 0, "disagree": 1}, "mean_difference": 87.5, "mean_absolute_difference_as_percent_of_the_mean_size": 63.3, "mean_absolute_difference_in_changes_between_members_as_percent_of_their_mean_size": 290.0}}}, {"quantity": "the lowest temperature at which the precursor by itself goes on depositing if its carbon can also become graphite with no barrier, in K", "methods_and_checks": ["Our own mean-field simulations of thermal ALD on one face of the film, every 25 °C from 50 to 650 °C, with rate constants from plane-wave DFT: rev-vdW-DF2's structures and vibrations, and each functional's single points. Doses are 10 Pa of the precursor for 2 s and 100 Pa of each co-reactant for 10 s. optB88-vdW is close kin to rev-vdW-DF2, and RPBE has no dispersion, which can give a molecule a false barrier to landing. The model has only the film's own surface and buries free carbon only where a quantity says so, so it can miss the decomposition that ends a real window. It assumes that by-products never return, so that an uphill cycle can run, that a dose of Si or B limits itself, and that just one layer of a compound film can react in a cycle, and mixes freely. It also assumes that H and a co-reactant's own species don't crowd the precursor's, though in DFT's layers they do. Many windows rest on that, so a note gives rev-vdW-DF2's value with shared crowding where it differs. Each cycle has its own list of steps, whose choice can change a carbon-bearing precursor's growth hundreds of times, and decide whether there is any. A full layer can jam, since a step's products need their whole size in it, which can give a false lack of growth. Growth can be very sensitive to those sizes: making one residue 7% smaller cut one cycle's a hundredfold, and giving fragments that differ only in H their own sizes, in place of one, moved some onsets by over 200 K, in several functionals alike. Growth counts as the film's where it's near its composition, the precursor doesn't go on depositing with its residues, and no one foreign solid stays favoured, with over one atom a nm² of its foreign elements on the face, through all the doses (in unlimited growth, the precursor's) of the last cycle, or of most of the last ones where they swing. One usually is after some dose, so a real film may be impure. Growth doesn't count as self-limited where a longer dose of the precursor, or of a co-reactant with Al or Zn, was found to raise the deposit steeply, to several layers. All four functionals put every checked deposition from a halide, a carbonyl or RuO4 too far uphill, by about half of its enthalpy's mean size, so a lack of growth, or etching, may be false even where they agree. This model missed our pass mark against published processes (70% of each outcome right, and temperatures within 50 K, better than guessing their median and 75% in order). So did an earlier version, whose cases guided its changes. It ran at its own doses, on flat faces, and is fitted to no case, but wasn't built blind to any. Growth counted, self-limited or not, at any temperature that the paper tried, unless one foreign solid stayed favoured. The figures are rev-vdW-DF2's. Its new cases are too few for a pass. Of 6 processes that grew the metal, it grew it in 3, but all of those are just old cases with one more dose. In 6 that grew an oxide or a nitride, it grew no metal, but nothing else either. For 7 precursors, its temperatures of decomposition were a mean 219 K from the published ones (42% of the absolute temperature; +162 K with its sign), or 120 K (23%; +40 K) if their carbon can become graphite, against 85 K for guessing their median. Many of the published ones are only upper bounds, and one is disputed. On the old cases, which are no test of the changes, it grew the metal in 19 of the 24 that did (RPBE in 4, and rev-vdW-DF2 in 2 if every adsorbate crowds every other), and wrongly in 3 of the 11 that didn't. It was off by 78 K (16%; +58 K) in 18 lowest reported temperatures of growth, against 47 K for guessing, and by 267 K (50%; +255 K) in 8 of decomposition, or 126 K (24%; +37 K) with graphite, against 86 K. Temperatures outside 50 to 650 °C count as those ends, and without graphite 9 of the 15 precursors didn't decompose below 650 °C. Most of the processes that grew the metal burn the ligands of Ru, Rh or Ir, and none confirms the model's growth from a chloride, or of a silicide or an aluminide. The model also missed our pass mark on published processes for Co, Cu, Ni, Pt, W and four nitrides, with no silicide or aluminide among them. They were listed beforehand, but the model was then changed after runs on closely related cycles, and a few weren't calculated. In rev-vdW-DF2 it grew the metal in 13 of 15 that did (7 if every adsorbate crowds every other, and 4 in RPBE), though two of those were only a Cu precursor's own decomposition. The count stayed at 13 until more of nitrogen's steps were added, which made it 14, but that came after these results had been seen, so the gain is no test. It grew the metal in just 2 of 12 more that had been set aside as poorer tests. It grew a conducting nitride in 2 of 10 that did, and only from 450 °C. Of 28 that gave an oxide, another nitride or nothing, it wrongly grew the conductor in 11 (4 with that crowding), and nothing in 14. With O₂ or O₃ as the only co-reactant, all 12 processes of Co, Cu, Ni and W really gave oxides, but it gave the metal in 7. It was off by a mean 122 K (23% of the absolute temperature; +89 K with its sign) in 11 lowest reported temperatures of growth, most of all on the nitrides, against 79 K for guessing their median. In 11 temperatures of decomposition, many only bounds and none on Cu or Ni, it was off by 264 K (51%; +264 K), or 135 K (26%; +84 K) with graphite, against 66 K. Those figures count as 650 °C the 2 that didn't grow below that, and the 7 that didn't decompose (1 with graphite)."], "members": [{"member": "Ni(111)", "note": "With shared crowding, 798 K. The precursor's carbon has no sink in the model's main runs, so any that stays shuts the face, and limits the growth by assumption. A lack of deposition by the precursor alone, or a window's upper end, is therefore no sign that it's stable. In the other limit, if its carbon can also become graphite with no barrier, which may be too easy, the precursor alone first goes on depositing at 500 °C in rev-vdW-DF2. Only bare C atoms and chains become graphite, so any other fragments can jam the face, and delay that by over 100 K. Each functional takes free Ni(tmeda)Cl2 at its own lowest spin, with 0 unpaired electrons in rev-vdW-DF2, but 2 in r²SCAN+rVV10 and 2 in RPBE. On the face they all began from rev-vdW-DF2's spin, so one that favours another may bind it too weakly, by up to several tenths of an eV.", "rev-vdW-DF2": 773.0, "r²SCAN+rVV10": 898.0, "optB88-vdW": 773.0, "RPBE": 598.0}, {"member": "NiAl(100)", "note": "With shared crowding, 648 K. Any metal from the precursor by itself grows at this compound face's rates, though it would soon cover the face, so such growth may be false. As the precursor lands, a ligand already lets go of much of its hold on the metal, so its binding includes that, and its first barriers aren't those of the whole molecule. Whether a search finds such a form is partly chance, and can make similar precursors' binding differ by over 2 eV. The precursor's carbon has no sink in the model's main runs, so any that stays shuts the face, and limits the growth by assumption. A lack of deposition by the precursor alone, or a window's upper end, is therefore no sign that it's stable. In the other limit, if its carbon can also become graphite with no barrier, which may be too easy, the precursor alone first goes on depositing at 350 °C in rev-vdW-DF2. Only bare C atoms and chains become graphite, so any other fragments can jam the face, and delay that by over 100 K. Each functional takes free Ni(tmeda)Cl2 at its own lowest spin, with 0 unpaired electrons in rev-vdW-DF2, but 2 in r²SCAN+rVV10 and 2 in RPBE. On the face they all began from rev-vdW-DF2's spin, so one that favours another may bind it too weakly, by up to several tenths of an eV. Near or below the simulated amounts of C*, DFT's layers rebuild the face or react, so their saturation is unsure, and a real face may go on reacting.", "rev-vdW-DF2": 623.0, "r²SCAN+rVV10": 648.0, "optB88-vdW": 623.0, "RPBE": 848.0}, {"member": "NiAl(110)", "note": "With shared crowding, 723 K. The precursor's carbon has no sink in the model's main runs, so any that stays shuts the face, and limits the growth by assumption. A lack of deposition by the precursor alone, or a window's upper end, is therefore no sign that it's stable. In the other limit, if its carbon can also become graphite with no barrier, which may be too easy, the precursor alone first goes on depositing at 425 °C in rev-vdW-DF2. Only bare C atoms and chains become graphite, so any other fragments can jam the face, and delay that by over 100 K. Each functional takes free Ni(tmeda)Cl2 at its own lowest spin, with 0 unpaired electrons in rev-vdW-DF2, but 2 in r²SCAN+rVV10 and 2 in RPBE. On the face they all began from rev-vdW-DF2's spin, so one that favours another may bind it too weakly, by up to several tenths of an eV.", "rev-vdW-DF2": 698.0, "r²SCAN+rVV10": 773.0, "optB88-vdW": 698.0, "RPBE": 873.0}, {"member": "Ni₂Al₃(10-11)", "note": "No temperature can be given in rev-vdW-DF2, r²SCAN+rVV10, optB88-vdW and RPBE. As the precursor lands, a ligand already lets go of much of its hold on the metal, so its binding includes that, and its first barriers aren't those of the whole molecule. Whether a search finds such a form is partly chance, and can make similar precursors' binding differ by over 2 eV. The precursor's carbon has no sink in the model's main runs, so any that stays shuts the face, and limits the growth by assumption. A lack of deposition by the precursor alone, or a window's upper end, is therefore no sign that it's stable. In the other limit, if its carbon can also become graphite with no barrier, which may be too easy, the precursor alone still stops up to 650 °C in rev-vdW-DF2. Other residues, or fragments that don't reach bare C, can still shut the face, so that is no sign of stability either. Each functional takes free Ni(tmeda)Cl2 at its own lowest spin, with 0 unpaired electrons in rev-vdW-DF2, but 2 in r²SCAN+rVV10 and 2 in RPBE. On the face they all began from rev-vdW-DF2's spin, so one that favours another may bind it too weakly, by up to several tenths of an eV. Near or below the simulated amounts of C*, DFT's layers rebuild the face or react, so their saturation is unsure, and a real face may go on reacting."}], "agreement": {"margin": 25.0, "all methods but RPBE": {"on_each_member's_sign": {"agree": 3, "disagree": 0}, "on_each_pair's_order": {"agree": 3, "disagree": 0}}, "all methods": {"on_each_member's_sign": {"agree": 3, "disagree": 0}, "on_each_pair's_order": {"agree": 0, "disagree": 2, "too_close_to_tell": 1}}, "r²SCAN+rVV10 against rev-vdW-DF2": {"on_each_member's_sign": {"agree": 3, "disagree": 0}, "on_each_pair's_order": {"agree": 3, "disagree": 0}, "mean_difference": 75.0, "mean_absolute_difference_as_percent_of_the_mean_size": 10.7, "mean_absolute_difference_in_changes_between_members_as_percent_of_their_mean_size": 66.7}, "optB88-vdW against rev-vdW-DF2": {"on_each_member's_sign": {"agree": 3, "disagree": 0}, "on_each_pair's_order": {"agree": 3, "disagree": 0}, "mean_difference": 0.0, "mean_absolute_difference_as_percent_of_the_mean_size": 0.0, "mean_absolute_difference_in_changes_between_members_as_percent_of_their_mean_size": 0.0}, "RPBE against rev-vdW-DF2": {"on_each_member's_sign": {"agree": 3, "disagree": 0}, "on_each_pair's_order": {"agree": 0, "disagree": 2, "too_close_to_tell": 1}, "mean_difference": 75.0, "mean_absolute_difference_as_percent_of_the_mean_size": 27.5, "mean_absolute_difference_in_changes_between_members_as_percent_of_their_mean_size": 266.7}}}, {"quantity": "the width of the film's window of self-limited growth up to 400 °C, in K (25 for each temperature in it)", "methods_and_checks": ["Our own mean-field simulations of thermal ALD on one face of the film, every 25 °C from 50 to 650 °C, with rate constants from plane-wave DFT: rev-vdW-DF2's structures and vibrations, and each functional's single points. Doses are 10 Pa of the precursor for 2 s and 100 Pa of each co-reactant for 10 s. optB88-vdW is close kin to rev-vdW-DF2, and RPBE has no dispersion, which can give a molecule a false barrier to landing. The model has only the film's own surface and buries free carbon only where a quantity says so, so it can miss the decomposition that ends a real window. It assumes that by-products never return, so that an uphill cycle can run, that a dose of Si or B limits itself, and that just one layer of a compound film can react in a cycle, and mixes freely. It also assumes that H and a co-reactant's own species don't crowd the precursor's, though in DFT's layers they do. Many windows rest on that, so a note gives rev-vdW-DF2's value with shared crowding where it differs. Each cycle has its own list of steps, whose choice can change a carbon-bearing precursor's growth hundreds of times, and decide whether there is any. A full layer can jam, since a step's products need their whole size in it, which can give a false lack of growth. Growth can be very sensitive to those sizes: making one residue 7% smaller cut one cycle's a hundredfold, and giving fragments that differ only in H their own sizes, in place of one, moved some onsets by over 200 K, in several functionals alike. Growth counts as the film's where it's near its composition, the precursor doesn't go on depositing with its residues, and no one foreign solid stays favoured, with over one atom a nm² of its foreign elements on the face, through all the doses (in unlimited growth, the precursor's) of the last cycle, or of most of the last ones where they swing. One usually is after some dose, so a real film may be impure. Growth doesn't count as self-limited where a longer dose of the precursor, or of a co-reactant with Al or Zn, was found to raise the deposit steeply, to several layers. All four functionals put every checked deposition from a halide, a carbonyl or RuO4 too far uphill, by about half of its enthalpy's mean size, so a lack of growth, or etching, may be false even where they agree. This model missed our pass mark against published processes (70% of each outcome right, and temperatures within 50 K, better than guessing their median and 75% in order). So did an earlier version, whose cases guided its changes. It ran at its own doses, on flat faces, and is fitted to no case, but wasn't built blind to any. Growth counted, self-limited or not, at any temperature that the paper tried, unless one foreign solid stayed favoured. The figures are rev-vdW-DF2's. Its new cases are too few for a pass. Of 6 processes that grew the metal, it grew it in 3, but all of those are just old cases with one more dose. In 6 that grew an oxide or a nitride, it grew no metal, but nothing else either. For 7 precursors, its temperatures of decomposition were a mean 219 K from the published ones (42% of the absolute temperature; +162 K with its sign), or 120 K (23%; +40 K) if their carbon can become graphite, against 85 K for guessing their median. Many of the published ones are only upper bounds, and one is disputed. On the old cases, which are no test of the changes, it grew the metal in 19 of the 24 that did (RPBE in 4, and rev-vdW-DF2 in 2 if every adsorbate crowds every other), and wrongly in 3 of the 11 that didn't. It was off by 78 K (16%; +58 K) in 18 lowest reported temperatures of growth, against 47 K for guessing, and by 267 K (50%; +255 K) in 8 of decomposition, or 126 K (24%; +37 K) with graphite, against 86 K. Temperatures outside 50 to 650 °C count as those ends, and without graphite 9 of the 15 precursors didn't decompose below 650 °C. Most of the processes that grew the metal burn the ligands of Ru, Rh or Ir, and none confirms the model's growth from a chloride, or of a silicide or an aluminide. The model also missed our pass mark on published processes for Co, Cu, Ni, Pt, W and four nitrides, with no silicide or aluminide among them. They were listed beforehand, but the model was then changed after runs on closely related cycles, and a few weren't calculated. In rev-vdW-DF2 it grew the metal in 13 of 15 that did (7 if every adsorbate crowds every other, and 4 in RPBE), though two of those were only a Cu precursor's own decomposition. The count stayed at 13 until more of nitrogen's steps were added, which made it 14, but that came after these results had been seen, so the gain is no test. It grew the metal in just 2 of 12 more that had been set aside as poorer tests. It grew a conducting nitride in 2 of 10 that did, and only from 450 °C. Of 28 that gave an oxide, another nitride or nothing, it wrongly grew the conductor in 11 (4 with that crowding), and nothing in 14. With O₂ or O₃ as the only co-reactant, all 12 processes of Co, Cu, Ni and W really gave oxides, but it gave the metal in 7. It was off by a mean 122 K (23% of the absolute temperature; +89 K with its sign) in 11 lowest reported temperatures of growth, most of all on the nitrides, against 79 K for guessing their median. In 11 temperatures of decomposition, many only bounds and none on Cu or Ni, it was off by 264 K (51%; +264 K), or 135 K (26%; +84 K) with graphite, against 66 K. Those figures count as 650 °C the 2 that didn't grow below that, and the 7 that didn't decompose (1 with graphite)."], "members": [{"member": "Ni(111)", "note": "The precursor's carbon has no sink in the model's main runs, so any that stays shuts the face, and limits the growth by assumption. A lack of deposition by the precursor alone, or a window's upper end, is therefore no sign that it's stable. In the other limit, if its carbon can also become graphite with no barrier, which may be too easy, the precursor alone first goes on depositing at 500 °C in rev-vdW-DF2. Only bare C atoms and chains become graphite, so any other fragments can jam the face, and delay that by over 100 K. Each functional takes free Ni(tmeda)Cl2 at its own lowest spin, with 0 unpaired electrons in rev-vdW-DF2, but 2 in r²SCAN+rVV10 and 2 in RPBE. On the face they all began from rev-vdW-DF2's spin, so one that favours another may bind it too weakly, by up to several tenths of an eV.", "rev-vdW-DF2": 0.0, "r²SCAN+rVV10": 0.0, "optB88-vdW": 0.0, "RPBE": 0.0}, {"member": "NiAl(100)", "note": "Any metal from the precursor by itself grows at this compound face's rates, though it would soon cover the face, so such growth may be false. As the precursor lands, a ligand already lets go of much of its hold on the metal, so its binding includes that, and its first barriers aren't those of the whole molecule. Whether a search finds such a form is partly chance, and can make similar precursors' binding differ by over 2 eV. The precursor's carbon has no sink in the model's main runs, so any that stays shuts the face, and limits the growth by assumption. A lack of deposition by the precursor alone, or a window's upper end, is therefore no sign that it's stable. In the other limit, if its carbon can also become graphite with no barrier, which may be too easy, the precursor alone first goes on depositing at 350 °C in rev-vdW-DF2. Only bare C atoms and chains become graphite, so any other fragments can jam the face, and delay that by over 100 K. Each functional takes free Ni(tmeda)Cl2 at its own lowest spin, with 0 unpaired electrons in rev-vdW-DF2, but 2 in r²SCAN+rVV10 and 2 in RPBE. On the face they all began from rev-vdW-DF2's spin, so one that favours another may bind it too weakly, by up to several tenths of an eV. Near or below the simulated amounts of C*, DFT's layers rebuild the face or react, so their saturation is unsure, and a real face may go on reacting.", "rev-vdW-DF2": 0.0, "r²SCAN+rVV10": 0.0, "optB88-vdW": 0.0, "RPBE": 0.0}, {"member": "NiAl(110)", "note": "The precursor's carbon has no sink in the model's main runs, so any that stays shuts the face, and limits the growth by assumption. A lack of deposition by the precursor alone, or a window's upper end, is therefore no sign that it's stable. In the other limit, if its carbon can also become graphite with no barrier, which may be too easy, the precursor alone first goes on depositing at 425 °C in rev-vdW-DF2. Only bare C atoms and chains become graphite, so any other fragments can jam the face, and delay that by over 100 K. Each functional takes free Ni(tmeda)Cl2 at its own lowest spin, with 0 unpaired electrons in rev-vdW-DF2, but 2 in r²SCAN+rVV10 and 2 in RPBE. On the face they all began from rev-vdW-DF2's spin, so one that favours another may bind it too weakly, by up to several tenths of an eV.", "rev-vdW-DF2": 0.0, "r²SCAN+rVV10": 0.0, "optB88-vdW": 0.0, "RPBE": 0.0}, {"member": "Ni₂Al₃(10-11)", "note": "As the precursor lands, a ligand already lets go of much of its hold on the metal, so its binding includes that, and its first barriers aren't those of the whole molecule. Whether a search finds such a form is partly chance, and can make similar precursors' binding differ by over 2 eV. The precursor's carbon has no sink in the model's main runs, so any that stays shuts the face, and limits the growth by assumption. A lack of deposition by the precursor alone, or a window's upper end, is therefore no sign that it's stable. In the other limit, if its carbon can also become graphite with no barrier, which may be too easy, the precursor alone still stops up to 650 °C in rev-vdW-DF2. Other residues, or fragments that don't reach bare C, can still shut the face, so that is no sign of stability either. Each functional takes free Ni(tmeda)Cl2 at its own lowest spin, with 0 unpaired electrons in rev-vdW-DF2, but 2 in r²SCAN+rVV10 and 2 in RPBE. On the face they all began from rev-vdW-DF2's spin, so one that favours another may bind it too weakly, by up to several tenths of an eV. In rev-vdW-DF2 at 250 °C a dose converts or removes nearly all of the main solid in the one layer within reach, so with a deeper reach it might go on. Near or below the simulated amounts of C*, DFT's layers rebuild the face or react, so their saturation is unsure, and a real face may go on reacting.", "rev-vdW-DF2": 0.0, "r²SCAN+rVV10": 0.0, "optB88-vdW": 0.0, "RPBE": 0.0}], "agreement": {"margin": 25.0, "all methods but RPBE": {"on_each_member's_sign": {"agree": 0, "disagree": 0, "too_close_to_tell": 4}, "on_each_pair's_order": {"agree": 0, "disagree": 0, "too_close_to_tell": 6}}, "all methods": {"on_each_member's_sign": {"agree": 0, "disagree": 0, "too_close_to_tell": 4}, "on_each_pair's_order": {"agree": 0, "disagree": 0, "too_close_to_tell": 6}}, "r²SCAN+rVV10 against rev-vdW-DF2": {"on_each_member's_sign": {"agree": 0, "disagree": 0, "too_close_to_tell": 4}, "on_each_pair's_order": {"agree": 0, "disagree": 0, "too_close_to_tell": 6}, "mean_difference": 0.0, "mean_absolute_difference_as_percent_of_the_mean_size": null, "mean_absolute_difference_in_changes_between_members_as_percent_of_their_mean_size": null}, "optB88-vdW against rev-vdW-DF2": {"on_each_member's_sign": {"agree": 0, "disagree": 0, "too_close_to_tell": 4}, "on_each_pair's_order": {"agree": 0, "disagree": 0, "too_close_to_tell": 6}, "mean_difference": 0.0, "mean_absolute_difference_as_percent_of_the_mean_size": null, "mean_absolute_difference_in_changes_between_members_as_percent_of_their_mean_size": null}, "RPBE against rev-vdW-DF2": {"on_each_member's_sign": {"agree": 0, "disagree": 0, "too_close_to_tell": 4}, "on_each_pair's_order": {"agree": 0, "disagree": 0, "too_close_to_tell": 6}, "mean_difference": 0.0, "mean_absolute_difference_as_percent_of_the_mean_size": null, "mean_absolute_difference_in_changes_between_members_as_percent_of_their_mean_size": null}}}]}